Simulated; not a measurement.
{"material": "Pca2₁ HfO₂(110) on F-43m VFeSb(110)", "family": "junctions of semiconductors and insulators", "design": {"substrate": "VFeSb", "film": "HfO2 Pca2_1", "fit": 1}, "method": "One abrupt interface between two stoichiometric slabs in vacuum, at 0 K, with the film strained to the substrate. Indices are on the axes of each space group's standard setting. Each crystal was relaxed beforehand in r²SCAN+rVV10 in VASP. The learned potential PET-MAD ranked its faces and endings, and with D3 chose the arrangement, and but for magnetic metals and some other magnets set the film's thinning and inner displacements and each slab's far face, which DFT holds as they are. r²SCAN+rVV10 in our DFT code (PAW, 480 eV, dipole correction) relaxed up to 6 Å on each side of the interface, and the same atoms of each slab alone, for up to three pairs of endings. The values are those of the pair with the highest work of separation less the cost of its two cuts, which is the potential's less what the bare slabs gain in DFT. Band edges are those of the unstrained bulk crystals in HSE06, plus any spin–orbit shift from r²SCAN in VASP, lined up by the atoms' potentials in each slab's middle, and followed to the interface along any field there.", "check_against_measurements": {"summary": "The valence offsets were compared with published measurements on 103 pairs, whatever face was measured, and the conduction offsets on 40, many of them derived from measured gaps. They were 0.91 and 0.93 eV off (root mean square). Half of the valence offsets were within 0.38 eV, but 19 missed by over 1 eV, and the worst by 3.9 eV. Sorted afterwards, those with a face that is said to be made neutral by a partly filled plane, or with a warning of a field, did no better than predicting no change, and those with a gap of over 6 eV were about 1.2 eV off. The work and the dipole are unchecked. About a fifth of the library was added after this comparison: most of its magnets, ordered alloys and semimetals, every crystal of over 24 atoms, and those with Pr, Nd or a noble gas.", "properties": {"valence offset": {"bar": "missed, with a mean error in a change of 0.92 eV, against a bar of 0.35 and 1.76 for predicting no change", "least_change_taken_as_resolved": "0.95 eV"}, "conduction offset": {"bar": "missed, with a mean error in a change of 0.70 eV, against a bar of 0.35 and 1.42 for predicting no change", "least_change_taken_as_resolved": "0.95 eV"}}}, "known_limit": "Our DFT code often warns that a k-mesh, which is shifted off Γ, lacks the crystal's symmetry. For 107 bulk crystals with that warning, the HSE06 gaps were within 0.1 eV of VASP's. Its effect on the slabs is untested.", "warnings": ["Nothing tests how far the two crystals would react in time, or whether this interface could be grown. Other faces, endings or oxygen contents can give very different values."], "caution": "Some of these results are doubtful; see the notes after them.", "substrate": {"formula": "VFeSb", "space_group": "F-43m", "lattice_lengths_A": [5.738, 5.738, 5.738], "face": "(110)", "cells_in_the_ending": 1, "outer_planes_before_relaxing": "VFeSb, VFeSb at 2.0 Å", "on_the_relaxed_bare_face": "each element's outermost atom lies at a depth of 0.0 Å for Sb, 0.5 Å for Fe and 0.5 Å for V", "hse06_gap_eV": 1.44, "r2scan_rvv10_gap_without_spin_orbit_coupling_eV": 0.6, "spin_orbit_coupling_included": true, "bare_ionisation_energy_eV": 4.92, "bare_electron_affinity_eV": 3.47}, "film": {"formula": "HfO2", "space_group": "Pca2_1", "lattice_lengths_A": [5.223, 5.015, 5.037], "face": "(110)", "cells_in_the_ending": 1, "outer_planes_before_relaxing": "HfO₃, Hf at 0.4 Å, O at 0.9 Å, O at 1.3 Å", "on_the_relaxed_bare_face": "each element's outermost atom lies at a depth of 0.0 Å for O and 0.4 Å for Hf", "note": "The lattice lengths are the unstrained crystal's, and the bare levels the strained film's.", "hse06_gap_eV": 6.04, "r2scan_rvv10_gap_without_spin_orbit_coupling_eV": 4.95, "spin_orbit_coupling_included": true, "bare_ionisation_energy_eV": 7.04, "bare_electron_affinity_eV": 1.0}, "fit": "2 cells of HfO₂(110) on 3 of VFeSb(110), with [1-10] along [1-1-2], in 69.9 Å² and 219 atoms; the film is strained by −1.3% and −2.9% in the plane and +1.8% along its normal", "values": {"valence_offset_eV": -3.4, "conduction_offset_eV": 1.2, "work_of_separation_J_per_m2": 1.74, "shortest_distance_across_A": 1.78, "interface_dipole_eV": -1.27, "alignment": "straddling (type I), with the lower conduction edge in VFeSb and the higher valence edge in VFeSb"}, "standard_errors": {}, "definitions": {"valence_offset_eV": "The film's valence edge less the substrate's.", "conduction_offset_eV": "The film's conduction edge less the substrate's.", "work_of_separation_J_per_m2": "The energy to part the interface into two relaxed slabs, with the film still strained.", "shortest_distance_across_A": "The shortest distance between an atom of the substrate and one of the film.", "interface_dipole_eV": "How far joining raises the film's levels against the substrate's, from where a common vacuum level puts them."}, "search": ["the learned potential PET-MAD, with D3's dispersion, relaxed 64 placings of 2 pairs of endings, and has a work of separation of 1.81 J/m² for this one", "VFeSb ends, before relaxing and in one cell of its face, in VFeSb, VFeSb at 2.0 Å", "HfO₂ ends, before relaxing and in one cell of its face, in HfO₃, Hf at 0.4 Å, O at 0.9 Å, O at 1.3 Å"], "other_endings": ["in the same DFT with HfO₂ ending in O, Hf₂O at 0.6 Å, O₂ at 0.9 Å, HfO₃ at 2.4 Å, which ranks 0.06 J/m² behind: valence offset −3.35 eV, conduction offset +1.25 eV, dipole −1.04 eV and work of separation 1.60 J/m², with a bare ionisation energy of 7.23 eV for HfO₂ and O–Fe nearest across (its joined cell's furthest atom, of O, moved 0.55 Å; less sure, for states deep in a bare slab's gap)"], "bonding": "shortest distance across 1.78 Å (O–V, the film's atom first); contacts within 1.17 times their covalent radii and 0.7 Å of both atoms' shortest: O–V 4.3 per nm² at 1.78–1.97 Å, O–Fe 1.4 per nm² at 2.16 Å, Hf–Fe 1.4 per nm² at 2.64 Å, Hf–Sb 2.9 per nm² at 2.90–3.09 Å", "structure": {"cell_A": [[4.058, 5.738, 0.0], [-8.115, 5.738, 0.0], [0.0, 0.0, 53.76]], "symbols": "V Fe Sb V Fe Sb V Fe Sb V Fe Sb V Fe Sb V Fe Sb V Fe Sb V Fe Sb V Fe Sb V Fe Sb V Fe Sb V Fe Sb V Fe Sb V Fe Sb V Fe Sb V Fe Sb V Fe Sb V Fe Sb V Fe Sb V Fe Sb V Fe Sb V Fe Sb V Fe Sb V Fe Sb V Fe Sb V Fe Sb V Fe Sb V Fe Sb V Fe Sb V Fe Sb V Fe Sb V Fe Sb V Fe Sb O O O Hf Hf O O Hf Hf O O O O O O Hf Hf O O Hf Hf O O O O O O Hf Hf O O Hf Hf O O O O O O Hf Hf O O Hf Hf O O O O O O Hf Hf O O Hf Hf O O O O O O Hf Hf O O Hf Hf O O O O O O Hf Hf O O Hf Hf O O O O O O Hf Hf O O Hf Hf O O O O O O Hf Hf O O Hf Hf O O O O O O Hf Hf O O Hf Hf O O O", "substrate_atoms": 99, "positions_from_the_learned_potential_A": [[-4.06, 5.59, 7.4], [-2.03, 9.94, 7.4], [-4.06, 8.42, 6.98], [-2.03, 8.59, 9.1], [-4.06, 7.09, 9.18], [-2.03, 5.71, 9.31], [-4.06, 5.7, 11.3], [-2.03, 10.01, 11.32], [-4.06, 8.56, 11.2], [-2.03, 8.61, 13.28], [-4.06, 7.17, 13.28], [-2.03, 5.74, 13.28], [-4.06, 5.74, 15.31], [-6.09, 4.3, 15.31], [-4.06, 8.61, 15.31], [-2.03, 8.61, 17.34], [-4.06, 7.17, 17.34], [-2.03, 5.74, 17.34], [-4.06, 5.74, 19.36], [-6.09, 4.3, 19.36], [-4.06, 8.61, 19.36], [-2.03, 8.61, 21.39], [-4.06, 7.17, 21.39], [-2.03, 5.74, 21.39], [-4.04, 5.75, 23.4], [-2.04, 10.03, 23.38], [-4.06, 8.63, 23.38], [-2.05, 8.59, 25.43], [-4.07, 7.18, 25.33], [-2.04, 5.76, 25.42], [-4.06, 5.46, 27.7], [-2.06, 9.92, 27.29], [-4.03, 8.39, 27.48], [-4.06, 11.33, 7.4], [2.03, 4.2, 7.4], [-0.0, 2.68, 6.98], [-6.09, 8.59, 9.1], [-0.0, 1.35, 9.18], [-6.09, 5.71, 9.31], [-4.06, 11.43, 11.3], [2.03, 4.27, 11.32], [-0.0, 2.83, 11.2], [-6.09, 8.61, 13.28], [0.0, 1.43, 13.28], [-6.09, 5.74, 13.28], [0.0, 0.0, 15.31], [2.03, 4.3, 15.31], [-0.0, 2.87, 15.31], [2.03, 2.87, 17.34], [-0.0, 1.43, 17.34], [-6.09, 5.74, 17.34], [0.0, 0.0, 19.36], [2.03, 4.3, 19.36], [-0.0, 2.87, 19.36], [2.03, 2.87, 21.39], [-0.0, 1.43, 21.39], [-6.09, 5.74, 21.39], [4.04, 5.72, 23.45], [2.02, 4.3, 23.45], [0.01, 2.85, 23.44], [-6.03, 8.56, 25.47], [-0.01, 1.35, 25.44], [-6.02, 5.72, 25.4], [-3.95, 11.29, 27.32], [2.04, 4.24, 27.72], [-0.07, 2.92, 27.34], [-0.0, 5.59, 7.4], [-2.03, 4.2, 7.4], [-0.0, 8.42, 6.98], [-2.03, 2.85, 9.1], [-0.0, 7.09, 9.18], [2.03, 5.71, 9.31], [0.0, 5.7, 11.3], [-2.03, 4.27, 11.32], [-0.0, 8.56, 11.2], [-2.03, 2.87, 13.28], [0.0, 7.17, 13.28], [2.03, 5.74, 13.28], [-0.0, 5.74, 15.31], [-2.03, 4.3, 15.31], [-4.06, 2.87, 15.31], [-2.03, 2.87, 17.34], [-0.0, 7.17, 17.34], [2.03, 5.74, 17.34], [-0.0, 5.74, 19.36], [-2.03, 4.3, 19.36], [-4.06, 2.87, 19.36], [-2.03, 2.87, 21.39], [-0.0, 7.17, 21.39], [2.03, 5.74, 21.39], [0.02, 5.74, 23.45], [-2.03, 4.27, 23.4], [-0.01, 8.61, 23.4], [-2.06, 2.81, 25.4], [0.03, 7.12, 25.38], [1.98, 5.64, 25.58], [-0.07, 5.58, 27.68], [-2.05, 4.37, 27.39], [0.03, 8.45, 27.46], [0.56, 2.41, 46.78], [-4.12, 9.21, 46.73], [-5.45, 6.75, 46.63], [-1.31, 1.83, 46.35], [0.52, 4.52, 46.3], [2.41, 5.54, 46.27], [-7.01, 5.4, 45.36], [-6.53, 7.36, 44.98], [-4.59, 10.09, 44.94], [1.5, 3.7, 44.63], [-0.51, 1.76, 44.56], [-4.52, 8.0, 44.55], [2.71, 5.39, 43.13], [-6.32, 6.53, 43.08], [-3.35, 9.77, 43.01], [0.75, 4.76, 42.84], [-1.4, 1.77, 42.69], [0.28, 2.91, 42.21], [-4.98, 8.39, 41.78], [-4.45, 10.32, 41.24], [-6.56, 7.37, 41.1], [-0.48, 0.9, 40.96], [1.59, 4.82, 40.9], [-6.49, 5.28, 40.87], [0.76, 2.62, 39.42], [-4.23, 9.5, 39.39], [-5.29, 7.02, 39.33], [-1.23, 1.99, 39.19], [0.74, 4.76, 39.06], [2.39, 5.9, 38.51], [-6.93, 5.64, 38.1], [-6.4, 7.57, 37.55], [-4.45, 10.35, 37.42], [1.63, 3.89, 37.28], [-0.36, 2.07, 37.22], [-4.38, 8.27, 37.19], [2.87, 5.6, 35.74], [-6.17, 6.75, 35.71], [-3.18, 10.01, 35.65], [0.88, 4.98, 35.51], [-1.2, 2.0, 35.37], [0.43, 3.14, 34.78], [-4.79, 8.59, 34.38], [-4.29, 10.53, 33.88], [-6.42, 7.62, 33.74], [-0.36, 1.12, 33.57], [1.79, 4.82, 33.38], [-6.33, 5.55, 33.54], [0.78, 2.62, 31.63], [-3.92, 9.78, 32.05], [-5.14, 7.27, 32.01], [-1.22, 2.19, 31.88], [0.95, 4.87, 31.51], [2.64, 6.12, 30.99], [-6.59, 5.74, 30.68], [-6.07, 7.65, 30.05], [-4.23, 10.53, 30.07], [1.85, 4.01, 29.79], [0.37, 0.84, 28.78], [-4.19, 8.43, 29.99], [-3.5, 5.28, 46.78], [-0.06, 6.34, 46.73], [-1.39, 3.88, 46.63], [-5.37, 4.69, 46.35], [-3.54, 7.39, 46.3], [-1.65, 8.41, 46.27], [-2.95, 2.53, 45.36], [-2.48, 4.49, 44.98], [-0.53, 7.22, 44.94], [-2.56, 6.56, 44.63], [-4.57, 4.63, 44.56], [-0.47, 5.13, 44.55], [-1.34, 8.26, 43.13], [-2.26, 3.66, 43.08], [0.71, 6.9, 43.01], [-3.31, 7.62, 42.84], [-5.45, 4.64, 42.69], [-3.78, 5.78, 42.21], [-0.92, 5.52, 41.78], [-0.4, 7.45, 41.24], [-2.5, 4.5, 41.1], [-4.54, 3.77, 40.96], [-2.47, 7.69, 40.9], [-2.43, 2.41, 40.87], [-3.3, 5.49, 39.42], [-0.17, 6.63, 39.39], [-1.23, 4.15, 39.33], [-5.29, 4.86, 39.19], [-3.32, 7.63, 39.06], [-1.67, 8.77, 38.51], [-2.87, 2.77, 38.1], [-2.34, 4.7, 37.55], [-0.39, 7.48, 37.42], [-2.43, 6.76, 37.28], [-4.42, 4.94, 37.22], [-0.32, 5.4, 37.19], [-1.19, 8.47, 35.74], [-2.11, 3.88, 35.71], [0.88, 7.14, 35.65], [-3.18, 7.84, 35.51], [-5.26, 4.87, 35.37], [-3.61, 6.01, 34.81], [-0.7, 5.73, 34.36], [-0.22, 7.68, 33.91], [-2.33, 4.77, 33.74], [-4.39, 4.0, 33.64], [-2.24, 7.81, 33.51], [-2.28, 2.7, 33.52], [-3.19, 5.61, 31.98], [0.29, 6.83, 32.03], [-1.01, 4.38, 31.93], [-5.15, 5.1, 31.94], [-3.15, 7.83, 31.69], [-1.36, 9.02, 31.17], [-2.56, 2.98, 30.52], [-2.16, 4.97, 30.03], [-0.23, 7.66, 30.21], [-2.12, 6.99, 30.16], [-4.16, 5.5, 29.5], [-0.11, 5.63, 29.67]], "relaxed_positions_A": [[-4.06, 5.59, 7.4], [-2.03, 9.94, 7.4], [-4.06, 8.42, 6.98], [-2.03, 8.59, 9.1], [-4.06, 7.09, 9.18], [-2.03, 5.71, 9.31], [-4.06, 5.7, 11.3], [-2.03, 10.01, 11.32], [-4.06, 8.56, 11.2], [-2.03, 8.61, 13.28], [-4.06, 7.17, 13.28], [-2.03, 5.74, 13.28], [-4.06, 5.74, 15.31], [-6.09, 4.3, 15.31], [-4.06, 8.61, 15.31], [-2.03, 8.61, 17.34], [-4.06, 7.17, 17.34], [-2.03, 5.74, 17.34], [-4.06, 5.74, 19.36], [-6.09, 4.3, 19.36], [-4.06, 8.61, 19.36], [-2.03, 8.61, 21.39], [-4.06, 7.17, 21.39], [-2.03, 5.74, 21.39], [-4.03, 5.76, 23.41], [-2.04, 10.06, 23.41], [-4.04, 8.64, 23.38], [-2.05, 8.66, 25.49], [-4.06, 7.21, 25.34], [-2.03, 5.79, 25.47], [-4.04, 5.58, 27.75], [-2.03, 9.97, 27.29], [-4.11, 8.43, 27.46], [-4.06, 11.33, 7.4], [2.03, 4.2, 7.4], [-0.0, 2.68, 6.98], [-6.09, 8.59, 9.1], [-0.0, 1.35, 9.18], [-6.09, 5.71, 9.31], [-4.06, 11.43, 11.3], [2.03, 4.27, 11.32], [-0.0, 2.83, 11.2], [-6.09, 8.61, 13.28], [0.0, 1.43, 13.28], [-6.09, 5.74, 13.28], [0.0, 0.0, 15.31], [2.03, 4.3, 15.31], [0.0, 2.87, 15.31], [2.03, 2.87, 17.34], [0.0, 1.43, 17.34], [-6.09, 5.74, 17.34], [0.0, 0.0, 19.36], [2.03, 4.3, 19.36], [0.0, 2.87, 19.36], [2.03, 2.87, 21.39], [0.0, 1.43, 21.39], [-6.09, 5.74, 21.39], [4.05, 5.73, 23.44], [2.03, 4.31, 23.47], [0.0, 2.87, 23.43], [-6.05, 8.6, 25.44], [-0.0, 1.39, 25.47], [-6.0, 5.77, 25.4], [-3.97, 11.34, 27.27], [1.98, 4.33, 27.75], [-0.09, 2.98, 27.34], [-0.0, 5.59, 7.4], [-2.03, 4.2, 7.4], [-0.0, 8.42, 6.98], [-2.03, 2.85, 9.1], [-0.0, 7.09, 9.18], [2.03, 5.71, 9.31], [0.0, 5.7, 11.3], [-2.03, 4.27, 11.32], [-0.0, 8.56, 11.2], [-2.03, 2.87, 13.28], [0.0, 7.17, 13.28], [2.03, 5.74, 13.28], [0.0, 5.74, 15.31], [-2.03, 4.3, 15.31], [-4.06, 2.87, 15.31], [-2.03, 2.87, 17.34], [0.0, 7.17, 17.34], [2.03, 5.74, 17.34], [0.0, 5.74, 19.36], [-2.03, 4.3, 19.36], [-4.06, 2.87, 19.36], [-2.03, 2.87, 21.39], [0.0, 7.17, 21.39], [2.03, 5.74, 21.39], [-0.0, 5.75, 23.45], [-2.03, 4.3, 23.44], [-0.03, 8.62, 23.4], [-2.07, 2.84, 25.39], [0.04, 7.19, 25.42], [1.96, 5.7, 25.56], [0.03, 5.66, 27.78], [-2.05, 4.44, 27.52], [0.06, 8.52, 27.49], [0.65, 2.52, 46.82], [-4.04, 9.32, 46.76], [-5.36, 6.86, 46.67], [-1.23, 1.94, 46.39], [0.61, 4.63, 46.34], [2.49, 5.66, 46.31], [-6.92, 5.51, 45.4], [-6.45, 7.47, 45.02], [-4.5, 10.2, 44.97], [1.59, 3.81, 44.67], [-0.43, 1.87, 44.6], [-4.44, 8.11, 44.58], [2.8, 5.5, 43.17], [-6.24, 6.65, 43.12], [-3.27, 9.88, 43.04], [0.83, 4.87, 42.88], [-1.31, 1.88, 42.73], [0.36, 3.02, 42.24], [-4.9, 8.5, 41.82], [-4.37, 10.43, 41.28], [-6.48, 7.48, 41.14], [-0.4, 1.02, 41.0], [1.67, 4.94, 40.94], [-6.4, 5.39, 40.91], [0.84, 2.73, 39.46], [-4.14, 9.62, 39.43], [-5.2, 7.13, 39.37], [-1.15, 2.1, 39.23], [0.83, 4.87, 39.09], [2.47, 6.01, 38.55], [-6.84, 5.75, 38.14], [-6.32, 7.68, 37.59], [-4.37, 10.46, 37.46], [1.71, 4.0, 37.32], [-0.28, 2.18, 37.26], [-4.29, 8.38, 37.23], [2.95, 5.72, 35.78], [-6.09, 6.86, 35.75], [-3.09, 10.12, 35.69], [0.96, 5.09, 35.55], [-1.12, 2.12, 35.41], [0.5, 3.27, 34.83], [-4.73, 8.71, 34.45], [-4.2, 10.64, 33.91], [-6.34, 7.76, 33.7], [-0.29, 1.23, 33.64], [1.86, 4.98, 33.46], [-6.23, 5.68, 33.58], [0.87, 2.74, 31.79], [-3.86, 9.92, 32.1], [-5.01, 7.42, 32.03], [-1.12, 2.31, 31.93], [1.03, 4.93, 31.57], [2.65, 6.25, 31.02], [-6.59, 5.94, 30.81], [-5.79, 7.66, 29.94], [-4.19, 10.7, 30.1], [1.94, 4.01, 29.88], [0.55, 0.75, 28.74], [-3.97, 8.64, 30.02], [-3.41, 5.39, 46.82], [0.02, 6.46, 46.76], [-1.3, 4.0, 46.67], [-5.29, 4.81, 46.39], [-3.45, 7.5, 46.34], [-1.57, 8.53, 46.31], [-2.87, 2.64, 45.4], [-2.39, 4.6, 45.02], [-0.44, 7.33, 44.97], [-2.47, 6.68, 44.67], [-4.49, 4.74, 44.6], [-0.38, 5.25, 44.58], [-1.26, 8.37, 43.17], [-2.18, 3.78, 43.12], [0.79, 7.01, 43.04], [-3.22, 7.74, 42.88], [-5.37, 4.75, 42.73], [-3.69, 5.89, 42.24], [-0.84, 5.63, 41.82], [-0.31, 7.56, 41.28], [-2.42, 4.61, 41.14], [-4.45, 3.89, 41.0], [-2.39, 7.81, 40.94], [-2.35, 2.52, 40.91], [-3.22, 5.6, 39.46], [-0.08, 6.75, 39.43], [-1.15, 4.27, 39.37], [-5.21, 4.97, 39.23], [-3.23, 7.74, 39.09], [-1.58, 8.88, 38.55], [-2.78, 2.88, 38.14], [-2.26, 4.81, 37.59], [-0.31, 7.59, 37.46], [-2.34, 6.87, 37.32], [-4.33, 5.05, 37.26], [-0.23, 5.51, 37.23], [-1.1, 8.59, 35.78], [-2.03, 3.99, 35.75], [0.96, 7.25, 35.69], [-3.09, 7.96, 35.55], [-5.18, 4.98, 35.41], [-3.52, 6.13, 34.86], [-0.65, 5.87, 34.46], [-0.15, 7.8, 33.93], [-2.25, 4.88, 33.76], [-4.29, 4.12, 33.69], [-2.18, 7.99, 33.58], [-2.19, 2.8, 33.57], [-3.1, 5.75, 32.05], [0.33, 6.92, 32.11], [-0.93, 4.49, 32.01], [-5.07, 5.23, 31.93], [-3.04, 7.98, 31.72], [-1.23, 9.14, 31.23], [-2.47, 3.11, 30.59], [-2.13, 5.11, 30.06], [-0.11, 7.74, 30.28], [-2.01, 7.09, 30.23], [-4.22, 5.74, 29.64], [-0.03, 5.7, 29.75]], "largest_force_eV_per_A": 0.066}, "notes_on_the_results": {"warnings": ["Alone, the slab of VFeSb has states deep in its gap, as a face that isn't fully reconstructed does. Its bare levels, the dipole and the work may therefore be far from a real surface's, and so may the line-up where the crystals hardly bond.", "In the slab of HfO₂, the elements' potentials have shifted from the bulk's by amounts that differ by 0.29 eV, and their mean places its edges.", "The joined cell has rearranged, moving an atom of O in HfO₂ by 2.1 Å, and another search could end elsewhere."]}, "run_times": ["structure search with the learned potential PET-MAD and D3 (219 atoms): 767 s on 16 vCPUs (Intel Xeon).", "r²SCAN+rVV10 potentials and edges of a bulk crystal in our DFT code, 2 runs (3 to 12 atoms): 7 to 10 s each on 16 vCPUs (Intel Xeon).", "HSE06 band edges of a bulk crystal in our DFT code, 2 runs (3 to 12 atoms): 11 to 13 s each on 16 vCPUs (AMD EPYC).", "r²SCAN+rVV10 relaxation of a slab in our DFT code, 5 runs (99 to 219 atoms): 75 to 2,047 s each on 16 vCPUs (AMD EPYC, Intel Xeon).", "r²SCAN+rVV10 single point of a slab in our DFT code, 5 runs (99 to 219 atoms): 99 to 970 s each on 16 vCPUs (AMD EPYC, Intel Xeon)."]}